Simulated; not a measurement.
{"material": "P-6m2 MoP(10-11) on R-3m RbSmSe₂(10-14)", "family": "metals on semiconductors and insulators", "design": {"substrate": "RbSmSe2", "film": "MoP", "fit": 1}, "method": "One abrupt interface between two stoichiometric slabs in vacuum, at 0 K, with the film strained to the substrate. Indices are on the axes of each space group's standard setting. Each crystal was relaxed beforehand in r²SCAN+rVV10 in VASP. The learned potential PET-MAD ranked its faces and endings, and with D3 chose the arrangement, and but for magnetic metals and some other magnets set the film's thinning and inner displacements and each slab's far face, which DFT holds as they are. r²SCAN+rVV10 in our DFT code (PAW, 480 eV, dipole correction) relaxed up to 6 Å on each side of the interface, and the same atoms of each slab alone, for up to three pairs of endings. The values are those of the pair with the highest work of separation less the cost of its two cuts, which is the potential's less what the bare slabs gain in DFT. Band edges are those of the unstrained bulk crystals in HSE06, plus any spin–orbit shift from r²SCAN in VASP, lined up by the atoms' potentials in each slab's middle, and followed to the interface along any field there.", "check_against_measurements": {"summary": "The barriers were compared with published measurements on 249 pairs, whatever face was measured and with a pair's two barriers related by its measured gap, and were 0.45 eV off for electrons and 0.53 for holes (root mean square), with the largest misses on wide gaps. Their differences between two substrates under one metal beat predicting none, though for electrons only narrowly without the gaps of over 5 eV, but those between two metals on one substrate didn't: they were 0.44 eV off against 0.38, though 70% of those measured at 0.2 eV or more had the right sign. The works were compared with those of 62 pairs, mostly from liquid drops on ceramics or glass and then raised by 28% (the median by which the solid metals' calculated surface energies exceed their liquids' measured surface tensions), and were 0.76 J/m² too high on average, most of all on nitrides, SiC and diamond, and their differences were worse than predicting none (1.04 against 0.54 J/m²). The dipole is unchecked. Where two metals' barriers were calculated to differ by 0.65 eV or more, the measured difference was typically a third of that, so a ranking of metals is the calculation's, and may not hold in real contacts. The 25 electron barriers that were calculated at 0.6 eV or less, with 1.5 eV or more for holes, were 0.5 eV too low on average. About a fifth of the library was added after this comparison: most of its magnets, ordered alloys and semimetals, every crystal of over 24 atoms, and those with Pr, Nd or a noble gas. Eleven electron barriers with those metals, seven of them Cr's, were then 0.77 eV off, or 0.43 without Cr on BN, which was 2.2 eV too low. Three more were stopped unfinished.", "properties": {"electron barrier": {"bar": "missed, with an error in a change of substrate of 0.63 eV, against a bar of 0.40 and 1.31 for predicting no change", "least_change_taken_as_resolved": "0.65 eV"}, "hole barrier": {"bar": "missed, with an error in a change of substrate of 0.80 eV, against a bar of 0.40 and 1.71 for predicting no change", "least_change_taken_as_resolved": "0.8 eV"}}, "failed": {"a barrier's change between two metals on one substrate": "an error of 0.44 eV, against a bar of 0.40 and 0.38 for predicting no change", "work of separation": "an error in a change of 1.04 J/m², against a bar of 0.45 and 0.54 for predicting no change"}}, "known_limit": "Against measurements of liquid metals on crystals with a gap, this method's works of separation did worse than predicting no change. They are those of ideal, clean faces, and can be many times the measured ones, above all on diamond, SiC and nitrides. Where our DFT code holds a lanthanide's 4f shell in the core, it uses pslibrary's PAW files with an added f projector. That projector was set by agreement with VASP, so a repeat in VASP isn't wholly independent.", "warnings": ["The 4f electrons of Sm are held in the core, as for a trivalent atom, by pslibrary's PAW files with an added f projector that was set by agreement with VASP.", "Nothing tests how far the two crystals would react in time, or whether this interface could be grown. Other faces, endings or oxygen contents can give very different values."], "substrate": {"formula": "RbSmSe2", "space_group": "R-3m", "lattice_lengths_A": [4.289, 4.289, 23.726], "face": "(10-14)", "cells_in_the_ending": 1, "outer_planes_before_relaxing": "RbSmSe, Se at 0.4 Å", "on_the_relaxed_bare_face": "each element's outermost atom lies at a depth of 0.0 Å for Rb, 0.0 Å for Se and 0.4 Å for Sm", "hse06_gap_eV": 2.51, "r2scan_rvv10_gap_without_spin_orbit_coupling_eV": 2.19, "spin_orbit_coupling_included": true, "bare_ionisation_energy_eV": 4.91, "bare_electron_affinity_eV": 2.39}, "film": {"formula": "MoP", "space_group": "P-6m2", "lattice_lengths_A": [3.229, 3.229, 3.18], "face": "(10-11)", "cells_in_the_ending": 1, "outer_planes_before_relaxing": "Mo, P at 0.4 Å, Mo at 2.1 Å, P at 2.5 Å", "on_the_relaxed_bare_face": "each element's outermost atom lies at a depth of 0.0 Å for P and 0.1 Å for Mo", "note": "The lattice lengths are the unstrained crystal's, and the bare levels the strained film's.", "bare_work_function_eV": 4.66}, "fit": "6 cells of MoP(10-11) on 2 of RbSmSe₂(10-14), with [10-1-2] along [1-210], in 80.0 Å² and 120 atoms; the film is strained by +1.3% and −3.7% in the plane and +0.9% along its normal", "values": {"electron_barrier_eV": 0.93, "hole_barrier_eV": 1.58, "work_of_separation_J_per_m2": 1.39, "shortest_distance_across_A": 2.65, "interface_dipole_eV": 1.33}, "standard_errors": {}, "definitions": {"electron_barrier_eV": "The substrate's conduction edge less the Fermi level.", "hole_barrier_eV": "The Fermi level less the substrate's valence edge.", "work_of_separation_J_per_m2": "The energy to part the interface into two relaxed slabs, with the film still strained.", "shortest_distance_across_A": "The shortest distance between an atom of the substrate and one of the film.", "interface_dipole_eV": "How far joining raises the film's levels against the substrate's, from where a common vacuum level puts them."}, "search": ["the learned potential PET-MAD, with D3's dispersion, relaxed 32 placings, and has a work of separation of 1.46 J/m² for this one", "RbSmSe₂ ends, before relaxing and in one cell of its face, in RbSmSe, Se at 0.4 Å", "MoP ends, before relaxing and in one cell of its face, in Mo, P at 0.4 Å, Mo at 2.1 Å, P at 2.5 Å", "the potential has no spin, and was given Y in place of Sm"], "other_endings": [], "bonding": "shortest distance across 2.65 Å (Mo–Se, the film's atom first); contacts within 1.17 times their covalent radii and 0.7 Å of both atoms' shortest: Mo–Se 6.2 per nm² at 2.65–2.80 Å, P–Sm 3.7 per nm² at 2.79–3.19 Å, P–Rb 3.7 per nm² at 3.09–3.54 Å, Mo–Sm 1.2 per nm² at 3.43 Å, Mo–Rb 2.5 per nm² at 3.71–3.78 Å", "structure": {"cell_A": [[8.578, 0.0, 0.0], [0.0, 9.331, 0.0], [0.0, 0.0, 43.2]], "symbols": "Se Rb Sm Se Se Rb Sm Se Se Rb Sm Se Se Rb Sm Se Se Rb Sm Se Se Rb Sm Se Se Rb Sm Se Se Rb Sm Se Se Rb Sm Se Se Rb Sm Se Se Rb Sm Se Se Rb Sm Se P Mo P Mo P Mo P Mo P Mo P Mo P Mo P Mo P Mo P Mo P Mo P Mo P Mo P Mo P Mo P Mo P Mo P Mo P Mo P Mo P Mo P Mo P Mo P Mo P Mo P Mo P Mo P Mo P Mo P Mo P Mo P Mo P Mo P Mo P Mo P Mo", "substrate_atoms": 48, "positions_from_the_learned_potential_A": [[4.29, 2.34, 7.02], [2.15, 8.87, 7.04], [2.14, 4.13, 7.49], [8.58, 6.13, 7.46], [2.14, 4.21, 10.23], [8.58, 1.47, 10.31], [8.58, 6.2, 10.33], [2.14, 8.13, 10.54], [4.29, 6.08, 13.23], [2.14, 3.42, 13.43], [2.14, 8.08, 13.43], [0.0, 0.76, 13.63], [2.14, 8.05, 16.37], [0.0, 5.39, 16.58], [0.0, 0.72, 16.58], [2.14, 2.73, 16.78], [4.31, 0.66, 19.4], [2.11, 7.24, 19.71], [2.17, 2.62, 19.7], [0.02, 4.53, 19.9], [2.21, 2.47, 22.56], [0.06, 9.19, 22.53], [8.54, 4.39, 22.8], [2.02, 6.41, 23.17], [0.0, 2.34, 7.02], [6.44, 8.87, 7.04], [6.43, 4.13, 7.49], [4.29, 6.13, 7.46], [6.43, 4.21, 10.23], [4.29, 1.47, 10.31], [4.29, 6.2, 10.33], [6.43, 8.13, 10.54], [8.58, 6.08, 13.23], [6.43, 3.42, 13.43], [6.43, 8.08, 13.43], [4.29, 0.76, 13.63], [6.43, 8.05, 16.37], [4.29, 5.39, 16.58], [4.29, 0.72, 16.58], [6.43, 2.73, 16.78], [8.56, 0.68, 19.4], [6.47, 7.24, 19.56], [6.42, 2.65, 19.67], [4.28, 4.58, 19.95], [6.38, 2.5, 22.7], [4.31, 9.01, 22.46], [4.41, 4.6, 22.94], [6.53, 6.47, 22.69], [3.53, 4.93, 36.18], [6.0, 4.93, 35.67], [5.33, 3.37, 34.01], [3.46, 4.93, 33.67], [2.87, 3.37, 31.91], [5.31, 3.37, 31.56], [4.7, 4.92, 29.79], [2.86, 3.37, 29.47], [6.53, 3.36, 27.7], [4.7, 4.92, 27.36], [4.0, 3.4, 25.47], [2.16, 1.85, 25.32], [7.82, 6.49, 36.18], [1.71, 6.48, 35.67], [1.04, 4.93, 34.01], [7.75, 6.48, 33.67], [7.16, 4.93, 31.91], [1.02, 4.93, 31.56], [0.41, 6.48, 29.79], [7.15, 4.92, 29.48], [2.24, 4.95, 27.71], [0.37, 6.49, 27.36], [8.3, 4.89, 25.5], [6.44, 3.32, 25.36], [3.53, 8.04, 36.18], [6.0, 8.04, 35.67], [5.33, 6.48, 34.01], [3.46, 8.04, 33.67], [2.87, 6.48, 31.91], [5.31, 6.48, 31.56], [4.7, 8.04, 29.8], [2.85, 6.48, 29.48], [6.53, 6.48, 27.71], [4.69, 8.04, 27.36], [4.08, 6.49, 25.48], [2.17, 4.98, 25.39], [7.82, 0.26, 36.18], [1.71, 0.26, 35.67], [1.04, 8.04, 34.01], [7.75, 0.26, 33.67], [7.16, 8.04, 31.91], [1.02, 8.04, 31.56], [0.42, 0.26, 29.79], [7.15, 8.04, 29.48], [2.24, 8.02, 27.71], [0.44, 0.26, 27.36], [8.3, 8.07, 25.48], [6.47, 6.46, 25.32], [3.53, 1.82, 36.18], [6.0, 1.82, 35.67], [5.33, 0.26, 34.01], [3.46, 1.82, 33.67], [2.87, 0.26, 31.91], [5.31, 0.26, 31.56], [4.7, 1.82, 29.79], [2.86, 0.26, 29.48], [6.53, 0.27, 27.72], [4.67, 1.82, 27.36], [4.01, 0.26, 25.47], [2.16, 8.0, 25.4], [7.82, 3.37, 36.18], [1.71, 3.37, 35.67], [1.04, 1.82, 34.01], [7.75, 3.37, 33.67], [7.16, 1.82, 31.91], [1.02, 1.82, 31.56], [0.41, 3.37, 29.79], [7.15, 1.82, 29.48], [2.25, 1.82, 27.68], [0.41, 3.37, 27.35], [8.34, 1.79, 25.43], [6.44, 0.31, 25.47]], "relaxed_positions_A": [[4.29, 2.34, 7.02], [2.15, 8.87, 7.04], [2.14, 4.13, 7.49], [8.58, 6.13, 7.46], [2.14, 4.21, 10.23], [8.58, 1.47, 10.31], [8.58, 6.2, 10.33], [2.14, 8.13, 10.54], [4.29, 6.08, 13.23], [2.14, 3.42, 13.43], [2.14, 8.08, 13.43], [0.0, 0.76, 13.63], [2.14, 8.05, 16.37], [0.0, 5.39, 16.58], [0.0, 0.72, 16.58], [2.14, 2.73, 16.78], [4.33, 0.63, 19.44], [2.14, 7.27, 19.74], [2.18, 2.64, 19.73], [0.04, 4.58, 19.92], [2.28, 2.4, 22.62], [0.09, 9.21, 22.58], [8.61, 4.35, 22.87], [2.05, 6.46, 23.24], [0.0, 2.34, 7.02], [6.44, 8.87, 7.04], [6.43, 4.13, 7.49], [4.29, 6.13, 7.46], [6.43, 4.21, 10.23], [4.29, 1.47, 10.31], [4.29, 6.2, 10.33], [6.43, 8.13, 10.54], [8.58, 6.08, 13.23], [6.43, 3.42, 13.43], [6.43, 8.08, 13.43], [4.29, 0.76, 13.63], [6.43, 8.05, 16.37], [4.29, 5.39, 16.58], [4.29, 0.72, 16.58], [6.43, 2.73, 16.78], [8.58, 0.65, 19.45], [6.48, 7.25, 19.57], [6.44, 2.65, 19.71], [4.31, 4.63, 19.97], [6.39, 2.43, 22.8], [4.35, 9.0, 22.48], [4.43, 4.63, 22.99], [6.59, 6.5, 22.71], [3.43, 4.95, 36.28], [5.9, 4.95, 35.76], [5.24, 3.39, 34.11], [3.37, 4.95, 33.77], [2.77, 3.39, 32.01], [5.21, 3.39, 31.66], [4.63, 4.95, 29.87], [2.78, 3.39, 29.57], [6.51, 3.38, 27.79], [4.67, 4.94, 27.44], [4.02, 3.43, 25.55], [2.19, 1.85, 25.36], [7.72, 6.5, 36.28], [1.62, 6.5, 35.76], [0.95, 4.95, 34.11], [7.66, 6.5, 33.77], [7.06, 4.95, 32.01], [0.92, 4.95, 31.66], [0.34, 6.5, 29.87], [7.07, 4.95, 29.57], [2.21, 4.96, 27.81], [0.35, 6.52, 27.43], [8.3, 4.91, 25.59], [6.46, 3.34, 25.43], [3.43, 8.06, 36.28], [5.9, 8.06, 35.76], [5.24, 6.5, 34.11], [3.37, 8.06, 33.77], [2.77, 6.5, 32.01], [5.21, 6.5, 31.66], [4.63, 8.06, 29.87], [2.78, 6.5, 29.57], [6.52, 6.51, 27.78], [4.67, 8.07, 27.43], [4.1, 6.5, 25.56], [2.17, 4.99, 25.49], [7.72, 0.28, 36.28], [1.62, 0.28, 35.76], [0.95, 8.06, 34.11], [7.66, 0.28, 33.77], [7.06, 8.06, 32.01], [0.92, 8.06, 31.66], [0.35, 0.28, 29.87], [7.07, 8.06, 29.57], [2.23, 8.05, 27.8], [0.4, 0.28, 27.43], [8.33, 8.1, 25.51], [6.48, 6.51, 25.36], [3.43, 1.84, 36.28], [5.9, 1.84, 35.76], [5.24, 0.28, 34.11], [3.37, 1.84, 33.77], [2.77, 0.28, 32.01], [5.21, 0.28, 31.66], [4.63, 1.84, 29.87], [2.79, 0.28, 29.57], [6.51, 0.29, 27.81], [4.65, 1.83, 27.43], [4.03, 0.27, 25.49], [2.18, 8.03, 25.47], [7.72, 3.39, 36.28], [1.62, 3.39, 35.76], [0.95, 1.84, 34.11], [7.66, 3.39, 33.77], [7.06, 1.84, 32.01], [0.92, 1.84, 31.66], [0.35, 3.39, 29.87], [7.07, 1.84, 29.57], [2.23, 1.84, 27.76], [0.38, 3.39, 27.43], [8.37, 1.82, 25.51], [6.47, 0.33, 25.53]], "largest_force_eV_per_A": 0.038}, "run_times": ["structure search with the learned potential PET-MAD and D3 (120 atoms): 135 s on 16 vCPUs (Intel Xeon).", "r²SCAN+rVV10 potentials and edges of a bulk crystal in our DFT code (4 atoms): 5 s on 16 vCPUs (AMD EPYC).", "HSE06 band edges of a bulk crystal in our DFT code (4 atoms): 21 s on 16 vCPUs (AMD EPYC).", "r²SCAN+rVV10 relaxation of a slab in our DFT code, 3 runs (48 to 120 atoms): 74 to 338 s each on 16 vCPUs (Intel Xeon).", "r²SCAN+rVV10 single point of a slab in our DFT code, 3 runs (48 to 120 atoms): 97 to 345 s each on 16 vCPUs (Intel Xeon)."]}